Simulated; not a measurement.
{"material": "I4/mmm Hf₃Te₂(001) on Pbcn Rh₂O₃(100)", "family": "metals on semiconductors and insulators", "design": {"substrate": "Rh2O3", "film": "Hf3Te2", "fit": 1}, "method": "One abrupt interface between two stoichiometric slabs in vacuum, at 0 K, with the film strained to the substrate. Indices are on the axes of each space group's standard setting. Each crystal was relaxed beforehand in r²SCAN+rVV10 in VASP. The learned potential PET-MAD ranked its faces and endings, and with D3 chose the arrangement, and but for magnetic metals and some other magnets set the film's thinning and inner displacements and each slab's far face, which DFT holds as they are. r²SCAN+rVV10 in our DFT code (PAW, 480 eV, dipole correction) relaxed up to 6 Å on each side of the interface, and the same atoms of each slab alone, for up to three pairs of endings. The values are those of the pair with the highest work of separation less the cost of its two cuts, which is the potential's less what the bare slabs gain in DFT. Band edges are those of the unstrained bulk crystals in HSE06, plus any spin–orbit shift from r²SCAN in VASP, lined up by the atoms' potentials in each slab's middle, and followed to the interface along any field there.", "check_against_measurements": {"summary": "The barriers were compared with published measurements on 249 pairs, whatever face was measured and with a pair's two barriers related by its measured gap, and were 0.45 eV off for electrons and 0.53 for holes (root mean square), with the largest misses on wide gaps. Their differences between two substrates under one metal beat predicting none, though for electrons only narrowly without the gaps of over 5 eV, but those between two metals on one substrate didn't: they were 0.44 eV off against 0.38, though 70% of those measured at 0.2 eV or more had the right sign. The works were compared with those of 62 pairs, mostly from liquid drops on ceramics or glass and then raised by 28% (the median by which the solid metals' calculated surface energies exceed their liquids' measured surface tensions), and were 0.76 J/m² too high on average, most of all on nitrides, SiC and diamond, and their differences were worse than predicting none (1.04 against 0.54 J/m²). The dipole is unchecked. Where two metals' barriers were calculated to differ by 0.65 eV or more, the measured difference was typically a third of that, so a ranking of metals is the calculation's, and may not hold in real contacts. The 25 electron barriers that were calculated at 0.6 eV or less, with 1.5 eV or more for holes, were 0.5 eV too low on average. About a fifth of the library was added after this comparison: most of its magnets, ordered alloys and semimetals, every crystal of over 24 atoms, and those with Pr, Nd or a noble gas. Eleven electron barriers with those metals, seven of them Cr's, were then 0.77 eV off, or 0.43 without Cr on BN, which was 2.2 eV too low. Three more were stopped unfinished.", "properties": {"electron barrier": {"bar": "missed, with an error in a change of substrate of 0.63 eV, against a bar of 0.40 and 1.31 for predicting no change", "least_change_taken_as_resolved": "0.65 eV"}, "hole barrier": {"bar": "missed, with an error in a change of substrate of 0.80 eV, against a bar of 0.40 and 1.71 for predicting no change", "least_change_taken_as_resolved": "0.8 eV"}}, "failed": {"a barrier's change between two metals on one substrate": "an error of 0.44 eV, against a bar of 0.40 and 0.38 for predicting no change", "work of separation": "an error in a change of 1.04 J/m², against a bar of 0.45 and 0.54 for predicting no change"}}, "warnings": ["Nothing tests how far the two crystals would react in time, or whether this interface could be grown. Other faces, endings or oxygen contents can give very different values."], "caution": "Some of these results are doubtful; see the notes after them.", "substrate": {"formula": "Rh2O3", "space_group": "Pbcn", "lattice_lengths_A": [7.244, 5.177, 5.38], "face": "(100)", "cells_in_the_ending": 1, "outer_planes_before_relaxing": "O₂, Rh₂ at 0.3 Å, O₂ at 1.1 Å, Rh₂ at 1.9 Å", "on_the_relaxed_bare_face": "each element's outermost atom lies at a depth of 0.0 Å for O and 0.3 Å for Rh", "hse06_gap_eV": 2.56, "r2scan_rvv10_gap_without_spin_orbit_coupling_eV": 0.99, "spin_orbit_coupling_included": true, "bare_ionisation_energy_eV": 6.06, "bare_electron_affinity_eV": 3.5}, "film": {"formula": "Hf3Te2", "space_group": "I4/mmm", "lattice_lengths_A": [3.68, 3.68, 18.276], "face": "(001)", "cells_in_the_ending": 1, "outer_planes_before_relaxing": "Te, Hf at 1.3 Å", "on_the_relaxed_bare_face": "each element's outermost atom lies at a depth of 0.0 Å for Te and 1.3 Å for Hf", "note": "The lattice lengths are the unstrained crystal's, and the bare levels the strained film's.", "bare_work_function_eV": 4.16}, "fit": "2 cells of Hf₃Te₂(001) on 1 of Rh₂O₃(100), with [110] along [010], in 27.9 Å² and 90 atoms; the film is strained by +3.4% and −0.5% in the plane and −0.6% along its normal", "values": {"electron_barrier_eV": 1.48, "hole_barrier_eV": 1.08, "work_of_separation_J_per_m2": 1.25, "shortest_distance_across_A": 2.62, "interface_dipole_eV": -0.82}, "standard_errors": {}, "definitions": {"electron_barrier_eV": "The substrate's conduction edge less the Fermi level.", "hole_barrier_eV": "The Fermi level less the substrate's valence edge.", "work_of_separation_J_per_m2": "The energy to part the interface into two relaxed slabs, with the film still strained.", "shortest_distance_across_A": "The shortest distance between an atom of the substrate and one of the film.", "interface_dipole_eV": "How far joining raises the film's levels against the substrate's, from where a common vacuum level puts them."}, "search": ["the learned potential PET-MAD, with D3's dispersion, relaxed 32 placings, and has a work of separation of 1.28 J/m² for this one", "Rh₂O₃ ends, before relaxing and in one cell of its face, in O₂, Rh₂ at 0.3 Å, O₂ at 1.1 Å, Rh₂ at 1.9 Å", "Hf₃Te₂ ends, before relaxing and in one cell of its face, in Te, Hf at 1.3 Å"], "other_endings": [], "bonding": "shortest distance across 2.62 Å (Te–Rh, the film's atom first); contacts within 1.17 times their covalent radii and 0.7 Å of both atoms' shortest: Te–Rh 7.2 per nm² at 2.62 Å", "structure": {"cell_A": [[5.177, 0.0, 0.0], [0.0, 5.38, 0.0], [0.0, 0.0, 56.0]], "symbols": "O O Rh Rh O O Rh Rh O O O O Rh Rh O O Rh Rh O O O O Rh Rh O O Rh Rh O O O O Rh Rh O O Rh Rh O O O O Rh Rh O O Rh Rh O O O O Rh Rh O O Rh Rh O O O O Rh Rh O O Rh Rh O O Te Hf Hf Hf Te Te Hf Hf Hf Te Te Hf Hf Hf Te Te Hf Hf Hf Te", "substrate_atoms": 70, "positions_from_the_learned_potential_A": [[0.54, 2.04, 7.41], [4.63, 4.73, 7.41], [1.22, 0.2, 7.74], [3.96, 2.89, 7.74], [2.32, 4.04, 8.41], [2.85, 1.35, 8.41], [3.86, 5.21, 9.23], [1.31, 2.52, 9.23], [4.62, 3.27, 9.59], [0.55, 0.58, 9.59], [3.13, 0.61, 11.01], [2.04, 3.3, 11.01], [3.87, 2.52, 11.34], [1.3, 5.21, 11.34], [0.26, 1.34, 12.11], [4.92, 4.03, 12.11], [1.3, 2.85, 12.89], [3.88, 0.16, 12.89], [2.04, 4.77, 13.21], [3.14, 2.08, 13.21], [0.55, 2.08, 14.64], [4.63, 4.77, 14.64], [1.29, 0.16, 14.96], [3.88, 2.85, 14.96], [2.33, 4.04, 15.73], [2.85, 1.34, 15.73], [3.88, 5.22, 16.51], [1.29, 2.53, 16.51], [4.63, 3.3, 16.83], [0.55, 0.61, 16.83], [3.14, 0.61, 18.26], [2.04, 3.3, 18.26], [3.88, 2.53, 18.58], [1.3, 5.22, 18.58], [0.26, 1.34, 19.36], [4.92, 4.04, 19.36], [1.3, 2.85, 20.13], [3.88, 0.16, 20.13], [2.04, 4.77, 20.45], [3.14, 2.08, 20.45], [0.55, 2.08, 21.88], [4.63, 4.77, 21.88], [1.29, 0.16, 22.2], [3.88, 2.85, 22.2], [2.33, 4.04, 22.98], [2.85, 1.34, 22.98], [3.88, 5.22, 23.75], [1.29, 2.53, 23.75], [4.63, 3.3, 24.07], [0.55, 0.61, 24.07], [3.14, 0.61, 25.5], [2.04, 3.3, 25.5], [3.88, 2.53, 25.83], [1.3, 5.22, 25.83], [0.26, 1.35, 26.6], [4.92, 4.04, 26.6], [1.3, 2.86, 27.37], [3.88, 0.17, 27.37], [2.04, 4.77, 27.7], [3.14, 2.08, 27.7], [0.56, 2.11, 29.11], [4.62, 4.8, 29.11], [1.31, 0.19, 29.49], [3.87, 2.88, 29.49], [2.32, 4.05, 30.31], [2.86, 1.36, 30.32], [3.95, 5.19, 31.02], [1.24, 2.5, 31.02], [4.61, 3.32, 31.29], [0.57, 0.63, 31.29], [1.31, 0.25, 48.59], [1.31, 2.94, 47.28], [1.31, 0.25, 45.62], [1.31, 2.94, 43.94], [1.31, 0.25, 42.63], [1.3, 2.94, 39.54], [1.31, 0.26, 38.24], [1.33, 2.94, 36.56], [1.25, 0.27, 34.89], [1.38, 3.0, 33.6], [3.9, 2.94, 48.59], [3.9, 0.25, 47.28], [3.9, 2.94, 45.62], [3.9, 0.25, 43.94], [3.9, 2.94, 42.63], [3.89, 0.25, 39.54], [3.9, 2.94, 38.24], [3.87, 0.26, 36.56], [3.94, 2.96, 34.89], [3.82, 0.31, 33.6]], "relaxed_positions_A": [[0.54, 2.04, 7.41], [4.63, 4.73, 7.41], [1.22, 0.2, 7.74], [3.96, 2.89, 7.74], [2.32, 4.04, 8.41], [2.85, 1.35, 8.41], [3.86, 5.21, 9.23], [1.31, 2.52, 9.23], [4.62, 3.27, 9.59], [0.55, 0.58, 9.59], [3.13, 0.61, 11.01], [2.04, 3.3, 11.01], [3.87, 2.52, 11.34], [1.3, 5.21, 11.34], [0.26, 1.34, 12.11], [4.92, 4.03, 12.11], [1.3, 2.85, 12.89], [3.88, 0.16, 12.89], [2.04, 4.77, 13.21], [3.14, 2.08, 13.21], [0.55, 2.08, 14.64], [4.63, 4.77, 14.64], [1.29, 0.16, 14.96], [3.88, 2.85, 14.96], [2.33, 4.04, 15.73], [2.85, 1.34, 15.73], [3.88, 5.22, 16.51], [1.29, 2.53, 16.51], [4.63, 3.3, 16.83], [0.55, 0.61, 16.83], [3.14, 0.61, 18.26], [2.04, 3.3, 18.26], [3.88, 2.53, 18.58], [1.3, 5.22, 18.58], [0.26, 1.34, 19.36], [4.92, 4.04, 19.36], [1.3, 2.85, 20.13], [3.88, 0.16, 20.13], [2.04, 4.77, 20.45], [3.14, 2.08, 20.45], [0.55, 2.08, 21.88], [4.63, 4.77, 21.88], [1.29, 0.16, 22.2], [3.88, 2.85, 22.2], [2.33, 4.04, 22.98], [2.85, 1.34, 22.98], [3.88, 5.22, 23.75], [1.29, 2.53, 23.75], [4.63, 3.3, 24.07], [0.55, 0.61, 24.07], [3.14, 0.61, 25.5], [2.04, 3.3, 25.5], [3.88, 2.53, 25.83], [1.3, 5.22, 25.83], [0.26, 1.35, 26.6], [4.91, 4.04, 26.6], [1.3, 2.86, 27.37], [3.88, 0.17, 27.37], [2.05, 4.77, 27.7], [3.13, 2.08, 27.7], [0.55, 2.11, 29.1], [4.62, 4.8, 29.09], [1.31, 0.18, 29.47], [3.87, 2.86, 29.47], [2.32, 4.03, 30.29], [2.86, 1.34, 30.29], [3.95, 5.18, 31.0], [1.23, 2.49, 31.0], [4.61, 3.32, 31.28], [0.57, 0.63, 31.28], [1.3, 0.29, 48.62], [1.3, 2.98, 47.31], [1.3, 0.29, 45.64], [1.3, 2.98, 43.96], [1.3, 0.29, 42.66], [1.3, 2.98, 39.57], [1.3, 0.29, 38.26], [1.33, 2.96, 36.56], [1.25, 0.3, 34.85], [1.37, 3.04, 33.56], [3.89, 2.98, 48.62], [3.89, 0.29, 47.31], [3.89, 2.98, 45.64], [3.89, 0.29, 43.96], [3.89, 2.98, 42.66], [3.89, 0.29, 39.57], [3.89, 2.98, 38.26], [3.86, 0.28, 36.56], [3.94, 3.0, 34.85], [3.82, 0.35, 33.56]], "largest_force_eV_per_A": 0.018}, "notes_on_the_results": {"known_limit": "Against measurements of liquid metals on crystals with a gap, this method's works of separation did worse than predicting no change. They are those of ideal, clean faces, and can be many times the measured ones, above all on diamond, SiC and nitrides. ", "warnings": ["The slab of Rh₂O₃ carries a field, by which its levels are put 0.14 eV higher at the interface than in its middle. The values are less sure for that."]}, "run_times": ["structure search with the learned potential PET-MAD and D3 (90 atoms): 137 s on 16 vCPUs (AMD EPYC).", "r²SCAN+rVV10 potentials and edges of a bulk crystal in our DFT code (20 atoms): 10 s on 16 vCPUs (AMD EPYC).", "HSE06 band edges of a bulk crystal in our DFT code (20 atoms): 6 s on 60 vCPUs (AMD EPYC).", "r²SCAN+rVV10 relaxation of a slab in our DFT code, 3 runs (20 to 90 atoms): 55 to 232 s each on 16 vCPUs (AMD EPYC, Intel Xeon).", "r²SCAN+rVV10 single point of a slab in our DFT code, 3 runs (20 to 90 atoms): 26 to 244 s each on 16 vCPUs (AMD EPYC, Intel Xeon)."]}